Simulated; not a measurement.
{"formula": "Bi11Sb", "space_group": "Cm", "property": "Bader charges", "method": {"name": "r²SCAN+rVV10, with Bader's analysis of the density", "program": "our DFT code", "known_error": "In our tests on over 100 crystals, our DFT code's and VASP's mean charges of an element differed by 0.01 e in the median, and by about 0.3 e at most, in perchlorates, where our DFT code's match a calculation with all the electrons."}, "notes": ["Sites are numbered by element in the order of the structure's list, and are given only where an element's atoms differ by 0.05 e or more.", "A Bader charge is not an oxidation state: in a salt it's usually smaller, and in an alloy it also counts how the atoms share the space.", "Our own script averages the atoms' charges, and gives any maximum of the density on a bond between two like atoms of a non-metal or metalloid to those atoms.", "Electrons between the atoms, as in an electride, count as an atom's unless the density has a maximum there.", "The values leave out spin–orbit coupling."], "structure": {"cell": {"a": 7.796, "b": 13.516, "c": 8.413, "beta": 108.07}, "sites": [["Bi", "2a", 0, 0, 0], ["Bi", "2a", 0.241, 0, 0.6989], ["Bi", "2a", 0.5072, 0, 0.4966], ["Bi", "4b", 0.0036, 0.1657, 0.4954], ["Bi", "4b", 0.0097, 0.3365, 1.0012], ["Bi", "4b", 0.2393, 0.3322, 0.6989], ["Bi", "4b", 0.2403, 0.1665, 0.2012], ["Sb", "2a", 0.7399, 0, 0.197]], "relaxed_in": "r²SCAN+rVV10", "starting_structure": "a guess, made by putting other elements into another crystal's structure, and relaxing or resizing it with learned potentials"}, "values": {"mean_charges_e": {"Bi": 0.02, "Sb": -0.17}, "charges_of_unlike_sites_e": {"Bi1": 0.05, "Bi2": -0.02, "Bi3": 0.04, "Bi4": 0.03, "Bi5": 0.05, "Bi6": -0.02, "Bi7": -0.01}, "mean_basin_volumes_Å3": {"Bi": 35.2, "Sb": 34.5}}, "ground_state": {"method": "r²SCAN+rVV10", "program": "our DFT code", "energy_above_hull_meV_per_atom": 4, "magnetic_order": "none"}, "run_times": {"this_property": ["Our DFT code, r²SCAN+rVV10 single point with Bader charges (12 atoms, 100 k-points): 24 s on 16 vCPUs (AMD EPYC)."]}}